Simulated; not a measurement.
{"title": "B dissolved in orthorhombic MoN, between its sites and at its vacancies", "series": ["B in conducting nitrides, at vacancies", "B in conducting nitrides, between the sites", "Light impurities in orthorhombic MoN, at Mo vacancies", "Light impurities in orthorhombic MoN, at N vacancies", "Light impurities in orthorhombic MoN, between the sites"], "method": "Plane-wave PAW DFT in VASP 6.6.1, in a neutral periodic cell of the ideal crystal, of fixed size, with no spin–orbit coupling. The supercells have no spin, though PBEsol tested the guest's main structures for a moment. The learned potentials PET-OMat-S 1.0 and PET-MAD-S 1.6 proposed structures and shaped the optimiser's steps, and give none of the values. r²SCAN relaxed them with quicker settings: a coarse 2×2×2 k-mesh, a smearing of 0.2 eV, a cutoff of 400 eV, and softer PAW datasets, some with fewer semicore shells. Those also gave the guest's force constants, by central differences with the host held still. Its final energies are single points at 500 eV, with the recommended or harder datasets, on a 6×6×5 mesh in the coarse mesh's density (Harris's energy), extrapolated from a smearing of 0.1 eV to none. For those each structure was given any symmetry that it had within 0.1 Å, and stretched to those datasets' lattice, which was relaxed at 800 eV. r²SCAN+rVV10, PBEsol and RPBE gave single points at those structures on the coarse mesh, stretched to each one's own lattice (for r²SCAN+rVV10 only to first order, by the pressure), and take r²SCAN's correction for the mesh and its force constants. Each relaxed its own gases and elements.", "search": "Each potential relaxed the guest from starts all over the crystal and within 2.8 Å of each vacancy, and shook the lowest forms. Forms with a neighbour of another element in the vacancy, and the guest at that neighbour's site, were also sought. r²SCAN screened the unlike low ones by single points, and relaxed the likeliest. A lower form can be missed, and the guest meets no other defect or guest. Twenty random cases were searched again, harder and from another seed but with the same potentials. They gave no lower interstitial, and one trap that was 0.04 eV lower. ", "definitions": "A solution energy is that of putting one guest atom in the crystal, in the lowest form found, and is positive where that costs energy. It's static unless it has the zero-point energies, of the guest and the gas alone. At a vacancy the guest may take the empty site or lie beside it, and the removed atom joins its own pure element (body-centred cubic Mo; N₂ gas), so those energies are lower in a crystal that is poor in that element, and the sites are not for one equilibrium. A binding energy is that gained when an interstitial guest meets a vacancy that is already there. A solubility is the guests per host atom in equilibrium with 1 bar of each named gas, for an ideal gas and guests that don't meet. Above about −2 it only says how far the guest's activity must fall for the solution to be dilute, and any compound that the guest forms with the host would cap it. Values at a temperature count the guest's own harmonic vibrations and its equivalent places, but not the host's vibrations, expansion, melting or changes of phase, which can be worth a decade or two. A relaxation volume is the defect's swelling of the crystal at a fixed shape: the rise in the cell's pressure times its volume, over the bulk modulus for an even scaling of the perfect crystal. A free crystal's can differ much where the crystal is anisotropic or its atoms shift under pressure, and a small one even in sign. The strain energy is roughly what the even swelling would release, and hasn't been taken off.", "known_errors": "We found no sound measurement for this sort of guest and host, so these values are unchecked. In tests, a still finer mesh moved solution and binding energies by up to 0.07 eV (6%) in eight cases, harder datasets at 600 eV by up to 0.04 eV (1%) in six, and a self-consistent density moved five solution energies by up to 0.03 eV (1%). Seventeen metals' vacancies were within 3% of a second program's. The fine mesh's own correction can be 0.6 eV (20 to 60%), so the other methods, which borrow it, aren't wholly independent. The cell's size wasn't tested. Relaxation volumes come from the coarse mesh, and were up to 12% off for five interstitials, and probably about 20% for copper's vacancy, though one doubtful test gave 50%.", "host": {"name": "orthorhombic MoN", "structure": "MnP type, a distortion of the NiAs stacking, as a model of the hexagonal δ phase, which is unstable at 0 K in r²SCAN", "space_group": "Pnma (62)", "r²SCAN lattice constants, Å": [5.625, 2.857, 5.024], "r²SCAN bulk modulus, under a uniform stretch with no relaxation, GPa": 370, "supercell": "96 sites, about 10 Å or more from their images", "formation energy, eV per atom": {"r²SCAN": -0.5, "r²SCAN+rVV10": -0.58, "PBEsol": -0.61, "RPBE": -0.23}, "r²SCAN mean Bader charges, e": {"Mo": 1.46, "N": -1.46}}, "forms": {"as an interstitial": {"solution energy, eV": {"from α-rhombohedral B": {"static": {"r²SCAN": 3.38, "r²SCAN+rVV10": 3.49, "PBEsol": 3.5, "RPBE": 3.14}}, "from B₂H₆, leaving H₂": {"static": {"r²SCAN": 3.51, "r²SCAN+rVV10": 3.52, "PBEsol": 3.55, "RPBE": 3.27}, "with zero-point energies": {"r²SCAN": 3.2, "r²SCAN+rVV10": 3.22, "PBEsol": 3.24, "RPBE": 2.97}}}, "agreement": "r²SCAN, r²SCAN+rVV10, PBEsol and RPBE put the static solution energy from α-rhombohedral B from 3.14 to 3.50 eV, a spread of 11% of r²SCAN's value.", "log₁₀ of the solubility in this form": {"under B₂H₆ and H₂": {"100 °C": {"r²SCAN": -40.1, "r²SCAN+rVV10": -40.3, "PBEsol": -40.7, "RPBE": -36.8}, "400 °C": {"r²SCAN": -20.0, "r²SCAN+rVV10": -20.0, "PBEsol": -20.4, "RPBE": -18.1}, "800 °C": {"r²SCAN": -10.5, "r²SCAN+rVV10": -10.5, "PBEsol": -10.8, "RPBE": -9.4}}}, "r²SCAN's lowest form": {"form": "The guest is on a site of N, 0.36 Å from its centre. An atom of N (1.4 Å from the guest) lies off the sites, or shares one.", "guest's nearest atoms' distances, Å": {"N": [1.35]}, "guest's Bader charge, e": 0.39, "guest's Bader volume, Å³": 6.0, "quanta of the guest's vibrations, meV": [57, 68, 142], "relaxation volume, Å³": 12.3, "strain energy of the fixed cell, eV": 0.18, "atoms around the guest (x y z from it, Å)": "N -1.35 -0.03 0.03; Mo 1.24 -0.11 1.68; Mo 1.23 1.54 -0.71; Mo 1.22 -1.58 -0.73; Mo -1.73 1.59 -1.03; Mo -1.75 -1.65 -1.00; Mo -1.72 0.01 1.98; N -0.35 2.83 0.06; N -0.20 -1.46 -2.46; N -0.36 -2.86 0.05; N -0.17 1.40 2.54; N -0.22 -1.43 2.54; N -0.20 1.46 -2.54; N 2.46 -0.02 -1.68; N 2.63 1.40 0.88; N 2.68 -1.44 0.82; Mo 1.16 -2.82 1.57; N -3.03 1.49 0.87; Mo 1.15 2.90 1.58"}, "other low forms": [{"static energy over that form, eV": {"r²SCAN": 0.1, "r²SCAN+rVV10": 0.09, "PBEsol": -0.2, "RPBE": -0.11}, "in r²SCAN": {"form": "The guest is on a site of N, 0.07 Å from its centre. Site with no atom of its own within 0.7 Å: N (2.9 Å from the guest). An atom of N (3.0 Å from the guest) lies off the sites, or shares one. An atom of N (3.0 Å from the guest) lies off the sites, or shares one.", "guest's nearest atoms' distances, Å": {"Mo": [2.15, 2.17, 2.17, 2.19, 2.2, 2.2]}, "guest's Bader charge, e": -0.88, "guest's Bader volume, Å³": 8.7, "quanta of the guest's vibrations, meV": [72, 81, 92], "relaxation volume, Å³": 12.4, "strain energy of the fixed cell, eV": 0.18, "atoms around the guest (x y z from it, Å)": "Mo -1.53 0.18 1.51; Mo 1.42 0.22 1.62; Mo -1.46 -1.41 -0.77; Mo 1.36 1.42 -0.96; Mo 1.37 -1.39 -1.02; Mo -1.46 1.44 -0.80; N 0.00 -2.85 -0.05; N 0.04 2.87 -0.06; N -0.13 1.42 2.53; N -0.11 1.49 -2.51; N -0.09 -1.41 -2.58; N 0.61 -1.43 2.52; N -0.73 -1.42 2.52; N 2.68 -1.41 0.75; N 2.78 1.50 0.77; N -2.80 0.05 -1.72; N 2.86 0.03 -1.68; N -2.93 -1.39 0.76; N -2.99 1.48 0.76; Mo -1.44 2.83 1.48"}}, {"static energy over that form, eV": {"r²SCAN": 0.14, "r²SCAN+rVV10": 0.07, "PBEsol": -0.32, "RPBE": 0.2}, "in r²SCAN": {"form": "The guest lies 1.65 Å from the nearest site, which is one of N.", "guest's nearest atoms' distances, Å": {"N": [1.56, 1.58, 1.58]}, "guest's Bader charge, e": 1.57, "guest's Bader volume, Å³": 2.8, "quanta of the guest's vibrations, meV": [71, 81, 87], "relaxation volume, Å³": 6.6, "strain energy of the fixed cell, eV": 0.05, "atoms around the guest (x y z from it, Å)": "N -0.12 0.00 1.55; N 0.13 1.37 -0.78; N 0.13 -1.37 -0.78; Mo -1.51 0.00 -1.61; Mo -1.52 -1.57 0.74; Mo -1.52 1.57 0.74; Mo 1.46 1.53 1.01; Mo 1.46 -1.53 1.01; Mo 1.48 0.00 -1.90; N 2.71 0.00 -0.01; N -2.94 0.00 -0.03; N -0.11 2.84 1.72; N -0.11 -2.84 1.72; N -0.06 0.00 -3.35"}}]}, "at the Mo vacancy": {"lone vacancy's formation energy, eV": {"r²SCAN": 0.98, "r²SCAN+rVV10": 1.16, "PBEsol": 1.38, "RPBE": 0.69}, "solution energy, with the making of the vacancy, eV": {"from α-rhombohedral B": {"static": {"r²SCAN": 1.71, "r²SCAN+rVV10": 1.85, "PBEsol": 1.95, "RPBE": 1.48}}, "from B₂H₆, leaving H₂": {"static": {"r²SCAN": 1.84, "r²SCAN+rVV10": 1.88, "PBEsol": 2.0, "RPBE": 1.62}, "with zero-point energies": {"r²SCAN": 1.55, "r²SCAN+rVV10": 1.59, "PBEsol": 1.72, "RPBE": 1.34}}}, "binding energy, eV": {"static": {"r²SCAN": 2.64, "r²SCAN+rVV10": 2.8, "PBEsol": 2.93, "RPBE": 2.34}, "with zero-point energies": {"r²SCAN": 2.63, "r²SCAN+rVV10": 2.79, "PBEsol": 2.9, "RPBE": 2.31}}, "agreement": "r²SCAN, r²SCAN+rVV10, PBEsol and RPBE put the static binding energy from 2.34 to 2.93 eV, a spread of 22% of r²SCAN's value.", "log₁₀ of the vacancies per host atom that would trap half of the guests": {"100 °C": {"r²SCAN": -35.7, "r²SCAN+rVV10": -37.7, "PBEsol": -39.4, "RPBE": -31.2}, "400 °C": {"r²SCAN": -19.7, "r²SCAN+rVV10": -20.8, "PBEsol": -21.8, "RPBE": -17.2}, "800 °C": {"r²SCAN": -12.2, "r²SCAN+rVV10": -12.8, "PBEsol": -13.6, "RPBE": -10.6}}, "in r²SCAN": {"form": "The guest lies 0.91 Å from the nearest site, which is one of Mo. Site with no atom of its own within 0.7 Å: Mo (0.9 Å from the guest).", "guest's nearest atoms' distances, Å": {"N": [1.49, 1.5, 1.5]}, "guest's Bader charge, e": 2.07, "guest's Bader volume, Å³": 2.4, "quanta of the guest's vibrations, meV": [92, 103, 105], "relaxation volume, Å³": -1.1, "strain energy of the fixed cell, eV": 0.0, "atoms around the guest (x y z from it, Å)": "N 0.23 0.00 1.47; N 0.26 1.27 -0.76; N 0.26 -1.27 -0.76; Mo 2.12 0.00 -0.05; N -2.30 0.00 -1.72; N -2.38 -1.46 0.89; N -2.38 1.46 0.89; Mo -0.91 -1.56 2.43; Mo -0.91 1.56 2.43; Mo -0.92 2.91 0.15; Mo -0.92 -2.91 0.15; Mo -0.91 1.35 -2.63; Mo -0.91 -1.35 -2.63; Mo 1.93 -1.36 -2.37; Mo 1.93 1.36 -2.37; N 0.61 2.86 1.65; N 0.61 -2.86 1.65; Mo 1.91 2.79 -0.13; Mo 1.91 -2.79 -0.13; N 0.61 0.00 -3.38"}}, "at the N vacancy": {"lone vacancy's formation energy, eV": {"r²SCAN": 2.12, "r²SCAN+rVV10": 2.32, "PBEsol": 2.32, "RPBE": 1.45}, "solution energy, with the making of the vacancy, eV": {"from α-rhombohedral B": {"static": {"r²SCAN": 1.19, "r²SCAN+rVV10": 1.35, "PBEsol": 1.41, "RPBE": 0.57}}, "from B₂H₆, leaving H₂": {"static": {"r²SCAN": 1.32, "r²SCAN+rVV10": 1.39, "PBEsol": 1.46, "RPBE": 0.7}, "with zero-point energies": {"r²SCAN": 1.0, "r²SCAN+rVV10": 1.07, "PBEsol": 1.15, "RPBE": 0.4}}}, "binding energy, eV": {"static": {"r²SCAN": 4.31, "r²SCAN+rVV10": 4.45, "PBEsol": 4.41, "RPBE": 4.01}, "with zero-point energies": {"r²SCAN": 4.32, "r²SCAN+rVV10": 4.47, "PBEsol": 4.4, "RPBE": 4.01}}, "agreement": "r²SCAN, r²SCAN+rVV10, PBEsol and RPBE put the static binding energy from 4.01 to 4.45 eV, a spread of 10% of r²SCAN's value.", "log₁₀ of the vacancies per host atom that would trap half of the guests": {"100 °C": {"r²SCAN": -58.6, "r²SCAN+rVV10": -60.5, "PBEsol": -59.8, "RPBE": -54.2}, "400 °C": {"r²SCAN": -32.4, "r²SCAN+rVV10": -33.4, "PBEsol": -33.2, "RPBE": -30.0}, "800 °C": {"r²SCAN": -20.3, "r²SCAN+rVV10": -20.9, "PBEsol": -20.8, "RPBE": -18.8}}, "in r²SCAN": {"form": "The guest is on a site of N, 0.03 Å from its centre.", "guest's nearest atoms' distances, Å": {"Mo": [2.16, 2.17, 2.17, 2.18, 2.18, 2.22]}, "guest's Bader charge, e": -0.89, "guest's Bader volume, Å³": 8.7, "quanta of the guest's vibrations, meV": [75, 78, 91], "relaxation volume, Å³": 2.7, "strain energy of the fixed cell, eV": 0.01, "atoms around the guest (x y z from it, Å)": "Mo 1.47 0.00 1.58; Mo 1.46 -1.45 -0.71; Mo 1.46 1.45 -0.71; Mo -1.35 -1.41 -0.98; Mo -1.35 1.41 -0.98; Mo -1.34 0.00 1.76; N -0.02 2.88 -0.01; N -0.02 -2.88 -0.01; N 0.15 -1.42 2.53; N 0.15 1.42 2.53; N 0.14 1.44 -2.52; N 0.14 -1.44 -2.52; N -2.67 -1.43 0.83; N -2.67 1.43 0.83; N 2.77 0.00 -1.68; N -2.84 0.00 -1.66; N 2.95 -1.42 0.83; N 2.95 1.42 0.83; Mo -1.33 0.00 -3.21"}}}, "run_times": ["a perfect crystal, relaxed in r²SCAN in VASP, 4 runs (1 to 12 atoms): 80 to 1,858 s each on 32 vCPUs (AMD EPYC, Intel Xeon).", "a perfect crystal, relaxed in PBEsol in VASP, 3 runs (1 to 12 atoms): 40 to 996 s each on 32 vCPUs (AMD EPYC, Intel Xeon).", "a perfect crystal, relaxed in RPBE in VASP, 3 runs (1 to 12 atoms): 49 to 1,323 s each on 32 vCPUs (AMD EPYC).", "a perfect crystal, relaxed in r²SCAN+rVV10 in VASP, 3 runs (1 to 12 atoms): 50 to 1,572 s each on 32 vCPUs (AMD EPYC, Intel Xeon).", "a reference gas, relaxed in r²SCAN in VASP, with its vibrations, 3 runs (2 to 8 atoms): 197 to 926 s each on 16 vCPUs (AMD EPYC).", "a reference gas, relaxed in PBEsol in VASP, with its vibrations, 3 runs (2 to 8 atoms): 131 to 347 s each on 16 vCPUs (AMD EPYC).", "a reference gas, relaxed in RPBE in VASP, with its vibrations, 3 runs (2 to 8 atoms): 90 to 338 s each on 16 vCPUs (AMD EPYC).", "a reference gas, relaxed in r²SCAN+rVV10 in VASP, with its vibrations, 3 runs (2 to 8 atoms): 550 to 2,376 s each on 16 vCPUs (AMD EPYC).", "single points in r²SCAN and r²SCAN+rVV10 in VASP, with Bader charges by critic2, and r²SCAN's levels on the fine mesh, 11 runs (95 to 97 atoms): 2,908 to 9,854 s each on 32 vCPUs (AMD EPYC, Intel Xeon).", "a PBEsol single point in VASP, on the coarse mesh, 11 runs (95 to 97 atoms): 409 to 960 s each on 16 vCPUs (AMD EPYC, Intel Xeon).", "a RPBE single point in VASP, on the coarse mesh, 11 runs (95 to 97 atoms): 510 to 842 s each on 16 vCPUs (AMD EPYC, Intel Xeon).", "a search for forms and paths with the learned potential PET-OMat-S 1.0, which only proposes structures (97 atoms): 1,212 s on 8 vCPUs (AMD EPYC).", "a search for forms and paths with the learned potential PET-MAD-S 1.6, which only proposes structures (97 atoms): 2,239 s on 8 vCPUs (AMD EPYC).", "the choice of the next runs, with any further paths from the learned potential PET-OMat-S 1.0, 12 runs: 2 to 462 s each on 4 vCPUs (AMD EPYC, Intel Xeon).", "a r²SCAN single point in VASP, to screen a proposed structure, 66 runs (95 to 97 atoms): 367 to 1,178 s each on 16 vCPUs (AMD EPYC, Intel Xeon).", "a r²SCAN relaxation in VASP, with the guest's force constants, 8 runs (96 to 97 atoms): 1,596 to 4,085 s each on 32 vCPUs (AMD EPYC, Intel Xeon).", "a r²SCAN search for a saddle in VASP, with the guest's force constants and a descent to its ends, 5 runs (97 atoms): 3,801 to 6,616 s each on 32 vCPUs (AMD EPYC, Intel Xeon).", "PBEsol single points in VASP, with and without spin, 4 runs (96 to 97 atoms): 1,098 to 1,515 s each on 16 vCPUs (AMD EPYC, Intel Xeon).", "a search for single sites' forms with the learned potential PET-MAD-S 1.6, which only proposes structures, 2 runs (95 atoms): 466 to 624 s each on 4 vCPUs (AMD EPYC).", "a search for single sites' forms with the learned potential PET-OMat-S 1.0, which only proposes structures, 2 runs (95 atoms): 341 to 469 s each on 4 vCPUs (AMD EPYC).", "a r²SCAN relaxation in VASP, 2 runs (95 atoms): 708 to 2,283 s each on 32 vCPUs (Intel Xeon).", "a search for the guest's forms at a vacancy with the learned potential PET-OMat-S 1.0, which only proposes structures, 4 runs (96 atoms): 77 to 358 s each on 8 vCPUs (AMD EPYC, Intel Xeon).", "a search for the guest's forms at a vacancy with the learned potential PET-MAD-S 1.6, which only proposes structures, 2 runs (96 atoms): 204 to 234 s each on 8 vCPUs (AMD EPYC)."]}